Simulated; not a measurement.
{"material": "amorphous Si₈₆Ta₁₄ oxynitride with 22% N", "family": "silicate, aluminate and oxynitride glasses", "design": {"Al": 0, "Mg": 0, "Sr": 0, "La": 0, "Y": 0, "Sc": 0, "Ta": 14, "Ti": 0, "nitrogen": 22}, "nominal_atomic_percent": {"Si": 30.02, "Ta": 4.89, "O": 50.77, "N": 14.32}, "method": "One small cell of this glass, which a learned potential quenched from the melt. r²SCAN in the DFT code relaxed the atoms without spin, in a cell whose volume the potential had set, and HSE06 was run on the result. A gap lies between a cell's highest filled and lowest empty levels at Γ, so tail and defect states count. The formation energy is from the elements' crystals and O₂ and N₂ molecules, with no correction. The quench is many orders of magnitude faster than any real melt's, and the glass has no hydrogen or pores, so a deposited film may be denser or lighter. This composition may crystallise, unmix or lose nitrogen when it is really melted.", "check_against_measurements": "None of these values has been checked against measurements.", "atoms_in_the_cell": {"N": 12, "O": 42, "Si": 25, "Ta": 4}, "shows_crystalline_order": false, "formation_energy_ev_per_atom": -2.446, "r2scan_gap_ev": 2.735, "hse06_gap_ev": 3.74, "relaxation": {"converged": true, "steps": 7, "energy_change_ev": -0.143, "largest_force_left_ev_per_angstrom": 0.029}, "structure_from_the_learned_potential": {"cubic_cell_side_angstrom": 10.564, "positions_angstrom": {"N": [[7.858, 6.492, 0.202], [8.697, 9.182, 9.948], [9.678, 0.463, 7.681], [7.791, 5.97, 5.617], [10.255, 5.665, 7.075], [9.109, 3.352, 6.807], [8.692, 0.038, 1.828], [5.338, 0.877, 9.337], [6.052, 8.791, 9.596], [1.529, 4.153, 0.403], [10.231, 1.948, 0.282], [1.503, 1.982, 6.649]], "O": [[2.188, 1.561, 1.024], [0.907, 6.343, 9.401], [6.885, 8.634, 1.491], [4.588, 7.111, 2.108], [4.316, 1.964, 7.218], [5.437, 7.387, 4.719], [7.076, 1.553, 7.403], [0.529, 9.967, 0.681], [1.238, 4.414, 5.094], [3.432, 8.843, 5.545], [6.515, 3.972, 9.968], [5.716, 7.253, 7.388], [8.456, 5.871, 2.913], [10.459, 5.897, 1.267], [9.314, 2.399, 2.855], [8.758, 1.334, 5.277], [7.722, 3.666, 4.369], [9.465, 8.1, 1.74], [7.939, 8.833, 7.196], [0.666, 3.485, 8.647], [2.529, 3.528, 2.855], [1.865, 7.257, 7.071], [3.518, 3.42, 5.312], [7.547, 2.278, 0.901], [3.405, 5.732, 4.031], [1.451, 0.76, 9.165], [7.493, 8.94, 4.391], [4.386, 6.828, 9.891], [4.229, 3.082, 0.848], [3.916, 9.156, 0.495], [5.983, 5.292, 3.46], [6.959, 1.281, 3.477], [5.729, 0.416, 1.157], [10.291, 8.289, 8.039], [5.419, 10.314, 6.458], [9.205, 4.258, 10.153], [1.616, 9.906, 7.024], [2.336, 6.897, 0.936], [3.431, 0.832, 5.03], [5.137, 9.903, 3.728], [7.76, 5.394, 8.234], [3.711, 8.748, 8.186]], "Si": [[1.235, 5.866, 0.362], [9.02, 6.549, 1.548], [8.188, 2.178, 4.017], [0.084, 3.481, 10.167], [7.494, 5.218, 4.056], [0.508, 6.887, 7.916], [5.551, 0.972, 7.597], [4.811, 6.418, 3.567], [9.103, 9.384, 8.238], [8.623, 1.651, 6.87], [2.643, 8.675, 6.953], [7.358, 8.185, 10.524], [9.541, 9.484, 0.887], [0.893, 0.658, 7.627], [8.969, 1.662, 1.434], [3.146, 2.039, 6.073], [4.391, 10.103, 5.138], [4.963, 7.826, 8.698], [2.612, 3.123, 1.286], [5.2, 10.047, 10.457], [8.641, 5.104, 6.904], [1.008, 0.868, 0.151], [2.653, 4.312, 4.273], [3.822, 7.513, 0.731], [7.796, 5.017, 9.817]], "Ta": [[0.45, 3.765, 6.772], [6.927, 7.746, 5.913], [6.913, 9.984, 2.892], [5.819, 2.31, 0.15]]}}, "structure_relaxed_by_dft": {"cubic_cell_side_angstrom": 10.564, "positions_angstrom": {"N": [[7.873, 6.5, 0.189], [8.701, 9.185, 9.953], [9.702, 0.476, 7.684], [7.794, 6.003, 5.603], [10.257, 5.675, 7.114], [9.102, 3.382, 6.79], [8.667, 0.034, 1.841], [5.335, 0.874, 9.327], [6.056, 8.796, 9.592], [1.503, 4.131, 0.39], [10.205, 1.926, 0.285], [1.533, 2.034, 6.691]], "O": [[2.161, 1.548, 1.054], [0.922, 6.341, 9.399], [6.897, 8.63, 1.491], [4.622, 7.074, 2.083], [4.346, 1.997, 7.196], [5.481, 7.342, 4.684], [7.098, 1.538, 7.402], [0.515, 9.959, 0.684], [1.219, 4.409, 5.077], [3.446, 8.827, 5.563], [6.483, 3.977, 9.963], [5.729, 7.284, 7.37], [8.459, 5.851, 2.894], [10.473, 5.903, 1.256], [9.298, 2.419, 2.839], [8.776, 1.345, 5.272], [7.728, 3.666, 4.396], [9.456, 8.098, 1.753], [7.993, 8.799, 7.196], [0.569, 3.433, 8.658], [2.521, 3.556, 2.836], [1.874, 7.271, 7.081], [3.516, 3.42, 5.285], [7.529, 2.279, 0.902], [3.409, 5.724, 4.021], [1.464, 0.766, 9.191], [7.498, 8.965, 4.394], [4.409, 6.812, 9.866], [4.208, 3.062, 0.84], [3.926, 9.132, 0.488], [5.985, 5.254, 3.443], [6.968, 1.267, 3.496], [5.707, 0.417, 1.146], [10.336, 8.327, 8.09], [5.411, 10.324, 6.456], [9.169, 4.248, 10.188], [1.649, 9.943, 7.04], [2.368, 6.85, 0.933], [3.406, 0.826, 5.053], [5.122, 9.896, 3.741], [7.745, 5.388, 8.237], [3.712, 8.75, 8.201]], "Si": [[1.244, 5.85, 0.349], [9.034, 6.55, 1.546], [8.195, 2.179, 4.006], [0.04, 3.462, 10.182], [7.497, 5.215, 4.04], [0.523, 6.911, 7.926], [5.555, 0.987, 7.584], [4.816, 6.383, 3.545], [9.121, 9.386, 8.248], [8.639, 1.646, 6.858], [2.649, 8.687, 6.965], [7.363, 8.196, 10.517], [9.531, 9.481, 0.906], [0.925, 0.691, 7.649], [8.945, 1.655, 1.44], [3.157, 2.054, 6.07], [4.367, 10.102, 5.141], [4.97, 7.832, 8.687], [2.592, 3.109, 1.283], [5.19, 10.048, 10.446], [8.64, 5.137, 6.912], [0.987, 0.855, 0.17], [2.633, 4.316, 4.266], [3.843, 7.487, 0.714], [7.78, 5.021, 9.822]], "Ta": [[0.435, 3.787, 6.783], [6.918, 7.782, 5.893], [6.89, 9.989, 2.884], [5.811, 2.309, 0.134]]}}, "run_times": ["a learned potential's quench at 7 K/ps in LAMMPS, 4 melts to a run, 4 runs (398 to 404 atoms): 4,102 to 4,145 s each on 4 vCPUs (AMD EPYC).", "a learned potential's quench of 6 small cells in LAMMPS (83 atoms): 204 s on 4 vCPUs (AMD EPYC).", "r²SCAN relaxation, 6 runs (83 atoms): 41 to 138 s each on 16 vCPUs (Intel Xeon).", "r²SCAN single point, 6 runs (83 atoms): 7 to 20 s each on 16 vCPUs (Intel Xeon).", "HSE06 single point, 6 runs (83 atoms): 26 to 42 s each on 16 vCPUs (Intel Xeon)."]}